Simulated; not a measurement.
{"series": "Adsorption of W(CO)6 on rutile SnO₂(110)", "what_changes": "how the surface is ended", "about": "These values are gathered from the members' own records, and the series may have further members that aren't given here. A pair of members is compared in the methods that have both. The methods disagree on it if two put it in opposite orders, each by more than any stated margin, and it's otherwise too close to tell if one is within that margin. Signs are counted likewise. A percentage is null where the mean size is within the margin. Agreement between methods doesn't show that they're right.", "quantities": [{"quantity": "adsorption energy, in eV", "methods_and_checks": ["Plane-wave PAW DFT, with one adsorbate in a periodic slab's cell. A learned potential proposed the poses, r²SCAN+rVV10 relaxed the best, and the other functionals took its lowest structure, which they relaxed again on metals and left as it was elsewhere, so another form may be lower in them. Each value is for the lowest structure found in which the adsorbate stays whole, counted from the clean slab and the free adsorbate, and is negative for binding. A member that reacted in every start, or in effect in its lowest structure, is missing. Reactions weren't searched for and no barrier was calculated, so a member with no remark on a lower product may be only metastable too. Members can also differ in their cell, as each one's coverage shows, and unlike surfaces in their slab's thickness and in how fully they're ended."], "members": [{"member": "bare rutile SnO₂(110)", "note": "0.8 per nm²; O partly bonded to the surface's Sn at 2.46 Å; its class is unchecked against measurements", "r²SCAN+rVV10": -1.16, "rev-vdW-DF2": -0.79, "RPBE-D3": -0.63, "HSE06-D3": -1.19, "ωB97M-V": -1.27}, {"member": "fluorinated rutile SnO₂(110), with 4.7 terminal F and 4.7 bridging F per nm²", "note": "0.8 per nm²; no bond to the surface; its class is unchecked against measurements; its own record has a doubt", "r²SCAN+rVV10": -0.74, "rev-vdW-DF2": -0.69, "RPBE-D3": -0.67, "HSE06-D3": -0.68}, {"member": "hydroxylated rutile SnO₂(110), with 4.7 terminal OH and 4.7 bridging OH per nm²", "note": "0.8 per nm²; hydrogen-bonded; its class is unchecked against measurements", "r²SCAN+rVV10": -0.46, "rev-vdW-DF2": -0.33, "RPBE-D3": -0.4, "HSE06-D3": -0.53, "ωB97M-V": -0.46}], "agreement": {"margin": 0.05, "all methods": {"on_each_member's_sign": {"agree": 3, "disagree": 0}, "on_each_pair's_order": {"agree": 2, "disagree": 0, "too_close_to_tell": 1}}, "rev-vdW-DF2 against r²SCAN+rVV10": {"on_each_member's_sign": {"agree": 3, "disagree": 0}, "on_each_pair's_order": {"agree": 3, "disagree": 0}, "mean_difference": 0.183, "mean_absolute_difference_as_percent_of_the_mean_size": 23.3, "mean_absolute_difference_in_changes_between_members_as_percent_of_their_mean_size": 45.7}, "RPBE-D3 against r²SCAN+rVV10": {"on_each_member's_sign": {"agree": 3, "disagree": 0}, "on_each_pair's_order": {"agree": 2, "disagree": 0, "too_close_to_tell": 1}, "mean_difference": 0.22, "mean_absolute_difference_as_percent_of_the_mean_size": 28.0, "mean_absolute_difference_in_changes_between_members_as_percent_of_their_mean_size": 67.1}, "HSE06-D3 against r²SCAN+rVV10": {"on_each_member's_sign": {"agree": 3, "disagree": 0}, "on_each_pair's_order": {"agree": 3, "disagree": 0}, "mean_difference": -0.0133, "mean_absolute_difference_as_percent_of_the_mean_size": 6.8, "mean_absolute_difference_in_changes_between_members_as_percent_of_their_mean_size": 18.6}, "ωB97M-V against r²SCAN+rVV10": {"on_each_member's_sign": {"agree": 2, "disagree": 0}, "on_each_pair's_order": {"agree": 1, "disagree": 0}, "mean_difference": -0.055, "mean_absolute_difference_as_percent_of_the_mean_size": 6.8, "mean_absolute_difference_in_changes_between_members_as_percent_of_their_mean_size": 15.7}}}]}